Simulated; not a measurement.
{"material": "R3c BiAlO₃(11-20) on C2/c Ta₂O₅(100)", "family": "junctions of semiconductors and insulators", "design": {"substrate": "Ta2O5", "film": "BiAlO3", "fit": 1}, "method": "One abrupt interface between two stoichiometric slabs in vacuum, at 0 K, with the film strained to the substrate. Indices are on the axes of each space group's standard setting. Each crystal was relaxed beforehand in r²SCAN+rVV10 in VASP. The learned potential PET-MAD ranked its faces and endings, and with D3 chose the arrangement, and but for magnetic metals and some other magnets set the film's thinning and inner displacements and each slab's far face, which DFT holds as they are. r²SCAN+rVV10 in our DFT code (PAW, 480 eV, dipole correction) relaxed up to 6 Å on each side of the interface, and the same atoms of each slab alone, for up to three pairs of endings. The values are those of the pair with the highest work of separation less the cost of its two cuts, which is the potential's less what the bare slabs gain in DFT. Band edges are those of the unstrained bulk crystals in HSE06, plus any spin–orbit shift, lined up by the atoms' potentials in each slab's middle, and followed to the interface along any field there. The spin–orbit shifts of BiAlO₃ are HSE06's own, on that build. They're how far the whole zone's edges move, against the mean potential, when the coupling is turned on. The spin–orbit shifts of Ta₂O₅ are from r²SCAN in VASP.", "check_against_measurements": {"summary": "The valence offsets were compared with published measurements on 103 pairs, whatever face was measured, and the conduction offsets on 40, many of them derived from measured gaps. They were 0.91 and 0.93 eV off (root mean square). Half of the valence offsets were within 0.38 eV, but 19 missed by over 1 eV, and the worst by 3.9 eV. Sorted afterwards, those with a face that is said to be made neutral by a partly filled plane, or with a warning of a field, did no better than predicting no change, and those with a gap of over 6 eV were about 1.2 eV off. The work and the dipole are unchecked. About a fifth of the library was added after this comparison: most of its magnets, ordered alloys and semimetals, every crystal of over 24 atoms, and those with Pr, Nd or a noble gas.", "properties": {"valence offset": {"bar": "missed, with a mean error in a change of 0.92 eV, against a bar of 0.35 and 1.76 for predicting no change", "least_change_taken_as_resolved": "0.95 eV"}, "conduction offset": {"bar": "missed, with a mean error in a change of 0.70 eV, against a bar of 0.35 and 1.42 for predicting no change", "least_change_taken_as_resolved": "0.95 eV"}}}, "known_limit": "Our DFT code often warns that a k-mesh, which is shifted off Γ, lacks the crystal's symmetry. For 107 bulk crystals with that warning, the HSE06 gaps were within 0.1 eV of VASP's. Its effect on the slabs is untested.", "warnings": ["This is the B form of Ta₂O₅, which is made under pressure, and not the form of usual films.", "Nothing tests how far the two crystals would react in time, or whether this interface could be grown. Other faces, endings or oxygen contents can give very different values."], "caution": "Some of these results are doubtful; see the notes after them.", "substrate": {"formula": "Ta2O5", "space_group": "C2/c", "lattice_lengths_A": [12.798, 4.838, 5.511], "face": "(100)", "cells_in_the_ending": 1, "outer_planes_before_relaxing": "O₂, Ta₂ at 0.8 Å, O₂ at 1.2 Å, O₂ at 2.5 Å", "on_the_relaxed_bare_face": "each element's outermost atom lies at a depth of 0.0 Å for O and 0.9 Å for Ta", "hse06_gap_eV": 4.66, "r2scan_rvv10_gap_without_spin_orbit_coupling_eV": 3.68, "spin_orbit_coupling_included": true, "bare_ionisation_energy_eV": 8.86, "bare_electron_affinity_eV": 4.19}, "film": {"formula": "BiAlO3", "space_group": "R3c", "lattice_lengths_A": [5.351, 5.351, 13.242], "face": "(11-20)", "cells_in_the_ending": 1, "outer_planes_before_relaxing": "O₂, Bi₂Al₂O at 1.2 Å, O at 1.5 Å, O₄ at 2.6 Å (the cut goes through a plane of O₄, and leaves it partly filled, with O₂)", "on_the_relaxed_bare_face": "each element's outermost atom lies at a depth of 0.0 Å for O, 1.0 Å for Bi and 1.1 Å for Al", "note": "The lattice lengths are the unstrained crystal's, and the bare levels the strained film's.", "hse06_gap_eV": 3.56, "r2scan_rvv10_gap_without_spin_orbit_coupling_eV": 3.33, "spin_orbit_coupling_included": true, "bare_ionisation_energy_eV": null, "bare_electron_affinity_eV": null}, "fit": "2 cells of BiAlO₃(11-20) on 3 of Ta₂O₅(100), with [1-10-1] along [001], in 80.0 Å² and 266 atoms; the film is strained by +2.3% and −4.5% in the plane and +1.8% along its normal", "values": {"valence_offset_eV": 0.62, "conduction_offset_eV": -0.49, "work_of_separation_J_per_m2": null, "shortest_distance_across_A": 1.98, "interface_dipole_eV": null, "alignment": "straddling (type I), with the lower conduction edge in BiAlO₃ and the higher valence edge in BiAlO₃"}, "standard_errors": {"work_of_separation_J_per_m2": null, "valence_offset_eV": 0.14, "conduction_offset_eV": 0.14, "interface_dipole_eV": null, "shortest_distance_across_A": 0.04}, "definitions": {"valence_offset_eV": "The film's valence edge less the substrate's.", "conduction_offset_eV": "The film's conduction edge less the substrate's.", "work_of_separation_J_per_m2": "The energy to part the interface into two relaxed slabs, with the film still strained.", "shortest_distance_across_A": "The shortest distance between an atom of the substrate and one of the film.", "interface_dipole_eV": "How far joining raises the film's levels against the substrate's, from where a common vacuum level puts them.", "standard_errors": "Rough allowances for tied endings, a field in a slab, charge in r²SCAN's bands or a semimetal's gap on the k-mesh. They aren't statistical, and leave out the method's own error."}, "search": ["Ta₂O₅ ends, before relaxing and in one cell of its face, in O₂, Ta₂ at 0.8 Å, O₂ at 1.2 Å, O₂ at 2.5 Å", "BiAlO₃ ends, before relaxing and in one cell of its face, in O₂, Bi₂Al₂O at 1.2 Å, O at 1.5 Å, O₄ at 2.6 Å (the cut goes through a plane of O₄, and leaves it partly filled, with O₂)"], "other_endings": null, "bonding": "shortest distance across 1.98 Å (O–Ta, the film's atom first); contacts within 1.17 times their covalent radii and 0.7 Å of both atoms' shortest: O–Ta 3.8 per nm² at 1.98–2.13 Å, Bi–O 3.8 per nm² at 2.17–2.38 Å", "structure": {"cell_A": [[0.0, 5.511, 0.0], [-14.513, 0.0, 0.0], [0.0, 0.0, 51.2]], "symbols": "O O Ta Ta O O O O O O Ta Ta O O O O Ta Ta O O O O O O Ta Ta O O O O Ta Ta O O O O O O Ta Ta O O O O Ta Ta O O O O O O Ta Ta O O O O Ta Ta O O O O O O Ta Ta O O O O Ta Ta O O O O O O Ta Ta O O O O Ta Ta O O O O O O Ta Ta O O O O Ta Ta O O O O O O Ta Ta O O O O Ta Ta O O O O O O Ta Ta O O O O O Bi Bi Al Al O O O O O O Bi Bi Al Al O O O O O O Bi Bi Al Al O O O O O O Bi Bi Al Al O O O O O O Bi Bi Al Al O O O O O O Bi Bi Al Al O O O O O O Bi Bi Al Al O O O O O O Bi Bi Al Al O O O O O O Bi Bi Al Al O O O O O O Bi Bi Al Al O O O O O O Bi Bi Al Al O O O O O O Bi Bi Al Al O O O O O O Bi Bi Al Al O O O O O O Bi Bi Al Al O O O", "substrate_atoms": 126, "positions_from_the_learned_potential_A": [[-9.54, 5.14, 6.72], [-4.99, 2.39, 6.72], [-8.6, 3.65, 7.53], [-5.92, 0.89, 7.53], [-7.41, 2.12, 7.53], [-7.12, 4.88, 7.53], [-5.33, 0.99, 9.32], [-9.18, 3.74, 9.32], [-6.98, 2.86, 10.66], [-7.54, 0.11, 10.66], [-6.03, 1.34, 11.05], [-8.48, 4.09, 11.05], [-5.19, 5.05, 11.87], [-9.33, 2.29, 11.87], [-6.91, 1.22, 12.97], [-7.6, 3.98, 12.97], [-6.07, 4.94, 13.79], [-8.44, 2.19, 13.79], [-5.11, 3.41, 14.18], [-9.4, 0.66, 14.18], [-7.72, 2.55, 15.52], [-6.8, 5.3, 15.52], [-9.4, 4.44, 16.87], [-5.11, 1.68, 16.87], [-8.44, 2.91, 17.25], [-6.07, 0.15, 17.25], [-7.6, 1.12, 18.07], [-6.91, 3.88, 18.07], [-9.34, 2.8, 19.14], [-5.2, 0.05, 19.22], [-8.45, 1.0, 19.93], [-6.01, 3.79, 20.06], [-7.59, 4.97, 20.36], [-7.01, 2.23, 20.4], [-5.5, 4.18, 21.81], [-9.37, 1.34, 21.6], [-7.21, 0.46, 23.31], [-7.7, 3.1, 23.1], [-6.32, 4.28, 23.65], [-8.77, 1.55, 23.33], [-5.27, 2.68, 24.11], [-9.52, 5.51, 24.42], [-4.7, 5.14, 6.72], [-0.15, 2.39, 6.72], [-3.76, 3.65, 7.53], [-1.08, 0.89, 7.53], [-2.57, 2.12, 7.53], [-2.28, 4.88, 7.53], [-0.5, 0.99, 9.32], [-4.35, 3.74, 9.32], [-2.14, 2.86, 10.66], [-2.7, 0.11, 10.66], [-1.19, 1.34, 11.05], [-3.64, 4.09, 11.05], [-0.35, 5.05, 11.87], [-4.49, 2.29, 11.87], [-2.07, 1.22, 12.97], [-2.77, 3.98, 12.97], [-1.23, 4.94, 13.79], [-3.61, 2.19, 13.79], [-0.27, 3.41, 14.18], [-4.56, 0.66, 14.18], [-2.88, 2.55, 15.52], [-1.96, 5.3, 15.52], [-4.56, 4.44, 16.87], [-0.27, 1.68, 16.87], [-3.61, 2.91, 17.25], [-1.23, 0.15, 17.25], [-2.77, 1.12, 18.07], [-2.07, 3.88, 18.07], [-4.5, 2.79, 19.24], [-0.34, 0.02, 19.18], [-3.64, 1.02, 20.07], [-1.18, 3.77, 20.1], [-2.7, 4.97, 20.36], [-2.12, 2.22, 20.39], [-0.62, 4.13, 21.86], [-4.13, 1.26, 21.89], [-2.22, 0.24, 24.2], [-2.58, 3.04, 23.56], [-0.97, 4.19, 23.83], [-3.77, 1.61, 23.76], [-0.08, 2.49, 24.23], [-4.85, 5.42, 24.48], [-14.38, 5.14, 6.72], [-9.82, 2.39, 6.72], [-13.44, 3.65, 7.53], [-10.76, 0.89, 7.53], [-12.24, 2.12, 7.53], [-11.96, 4.88, 7.53], [-10.17, 0.99, 9.32], [-14.02, 3.74, 9.32], [-11.81, 2.86, 10.66], [-12.37, 0.11, 10.66], [-10.87, 1.34, 11.05], [-13.32, 4.09, 11.05], [-10.02, 5.05, 11.87], [-14.17, 2.29, 11.87], [-11.75, 1.22, 12.97], [-12.44, 3.98, 12.97], [-10.91, 4.94, 13.79], [-13.28, 2.19, 13.79], [-9.95, 3.41, 14.18], [-14.24, 0.66, 14.18], [-12.55, 2.55, 15.52], [-11.63, 5.3, 15.52], [-14.24, 4.44, 16.87], [-9.95, 1.68, 16.87], [-13.28, 2.91, 17.25], [-10.91, 0.15, 17.25], [-12.44, 1.12, 18.07], [-11.75, 3.88, 18.07], [-14.16, 2.82, 19.17], [-10.04, 0.05, 19.14], [-13.31, 0.98, 19.89], [-10.88, 3.75, 19.93], [-12.37, 4.99, 20.4], [-11.82, 2.24, 20.38], [-10.07, 4.13, 21.64], [-14.11, 1.44, 21.57], [-11.67, 0.51, 23.18], [-12.29, 3.26, 23.26], [-10.75, 4.32, 23.35], [-13.28, 1.55, 23.22], [-9.93, 2.81, 24.24], [-14.01, 5.47, 23.97], [-7.28, 1.3, 44.41], [-3.81, 4.83, 44.48], [-9.03, 3.48, 43.72], [-9.21, 0.19, 43.5], [-5.63, 0.22, 43.35], [-3.73, 3.47, 43.29], [-7.38, 2.81, 43.43], [-5.66, 3.41, 43.42], [-7.48, 4.93, 42.11], [-3.52, 2.02, 42.17], [-3.53, 4.68, 41.88], [-7.5, 2.13, 41.78], [-5.53, 0.78, 40.86], [-5.7, 3.03, 40.58], [-9.31, 3.04, 40.64], [-7.39, 0.54, 40.65], [-3.74, 0.52, 40.63], [-9.2, 0.77, 40.38], [-3.88, 2.18, 39.4], [-7.18, 4.8, 39.28], [-7.15, 2.04, 39.22], [-3.87, 4.92, 39.16], [-9.19, 3.53, 38.11], [-9.27, 0.28, 37.89], [-5.65, 0.28, 37.9], [-3.75, 3.32, 37.9], [-7.38, 3.32, 37.9], [-5.56, 3.53, 37.68], [-7.5, 4.91, 36.64], [-3.56, 2.05, 36.54], [-3.56, 4.81, 36.53], [-7.5, 2.16, 36.43], [-5.56, 0.78, 35.39], [-5.65, 3.04, 35.16], [-9.27, 3.04, 35.18], [-7.38, 0.57, 35.17], [-3.75, 0.57, 35.17], [-9.19, 0.77, 34.96], [-3.87, 2.16, 33.91], [-7.19, 4.81, 33.82], [-7.19, 2.05, 33.81], [-3.87, 4.92, 33.71], [-9.19, 3.53, 32.67], [-9.27, 0.28, 32.44], [-5.65, 0.28, 32.46], [-3.75, 3.32, 32.45], [-7.38, 3.32, 32.45], [-5.56, 3.53, 32.23], [-7.52, 4.9, 31.17], [-3.55, 2.01, 31.2], [-3.58, 4.82, 31.03], [-7.51, 2.14, 30.97], [-5.56, 0.68, 29.83], [-5.77, 3.06, 29.6], [-9.27, 3.0, 29.78], [-7.41, 0.49, 29.63], [-3.73, 0.75, 29.89], [-9.21, 0.77, 29.48], [-3.91, 2.18, 28.67], [-7.39, 4.73, 28.34], [-7.3, 2.05, 28.27], [-3.44, 4.93, 27.2], [-9.35, 3.46, 26.9], [-9.35, 0.19, 26.78], [-5.42, 0.17, 26.55], [-3.63, 3.1, 27.12], [-7.36, 3.44, 27.09], [-5.44, 3.51, 27.13], [-7.15, 4.34, 25.53], [-3.59, 1.83, 25.87], [-0.02, 1.3, 44.41], [-11.07, 4.83, 44.48], [-1.77, 3.48, 43.72], [-1.95, 0.19, 43.5], [-12.89, 0.22, 43.35], [-10.98, 3.47, 43.29], [-0.13, 2.81, 43.43], [-12.92, 3.41, 43.42], [-0.22, 4.93, 42.11], [-10.78, 2.02, 42.17], [-10.78, 4.68, 41.88], [-0.25, 2.13, 41.78], [-12.79, 0.78, 40.86], [-12.95, 3.03, 40.58], [-2.06, 3.04, 40.64], [-0.13, 0.54, 40.65], [-11.0, 0.52, 40.63], [-1.94, 0.77, 40.38], [-11.14, 2.18, 39.4], [-14.43, 4.8, 39.28], [-14.41, 2.04, 39.22], [-11.13, 4.92, 39.16], [-1.93, 3.53, 38.11], [-2.02, 0.28, 37.89], [-12.9, 0.28, 37.9], [-11.01, 3.32, 37.9], [-0.13, 3.32, 37.9], [-12.82, 3.53, 37.68], [-0.24, 4.91, 36.64], [-10.82, 2.05, 36.54], [-10.82, 4.81, 36.53], [-0.24, 2.16, 36.43], [-12.82, 0.78, 35.39], [-12.9, 3.04, 35.16], [-2.02, 3.04, 35.18], [-0.13, 0.57, 35.17], [-11.01, 0.57, 35.17], [-1.93, 0.77, 34.96], [-11.13, 2.16, 33.91], [-14.45, 4.81, 33.82], [-14.45, 2.05, 33.81], [-11.13, 4.92, 33.71], [-1.93, 3.53, 32.67], [-2.02, 0.28, 32.44], [-12.9, 0.28, 32.46], [-11.01, 3.32, 32.45], [-0.13, 3.32, 32.45], [-12.82, 3.53, 32.23], [-0.25, 4.9, 31.2], [-10.8, 2.03, 31.15], [-10.8, 4.77, 31.06], [-0.22, 2.15, 30.97], [-12.8, 0.7, 30.04], [-12.88, 3.01, 29.82], [-1.97, 3.05, 29.76], [-0.11, 0.49, 29.68], [-11.01, 0.55, 29.71], [-1.92, 0.78, 29.49], [-11.14, 2.2, 28.62], [-14.4, 4.63, 28.45], [-14.14, 1.87, 28.26], [-11.19, 5.03, 28.11], [-1.84, 2.88, 27.52], [-1.83, 0.62, 26.43], [-12.88, 0.21, 26.84], [-11.09, 2.89, 26.99], [-0.09, 3.32, 27.2], [-12.74, 3.49, 26.6], [-0.75, 4.24, 25.8], [-11.14, 1.33, 26.12]], "relaxed_positions_A": [[-9.54, 5.14, 6.72], [-4.99, 2.39, 6.72], [-8.6, 3.65, 7.53], [-5.92, 0.89, 7.53], [-7.41, 2.12, 7.53], [-7.12, 4.88, 7.53], [-5.33, 0.99, 9.32], [-9.18, 3.74, 9.32], [-6.98, 2.86, 10.66], [-7.54, 0.11, 10.66], [-6.03, 1.34, 11.05], [-8.48, 4.09, 11.05], [-5.19, 5.05, 11.87], [-9.33, 2.29, 11.87], [-6.91, 1.22, 12.97], [-7.6, 3.98, 12.97], [-6.07, 4.94, 13.79], [-8.44, 2.19, 13.79], [-5.11, 3.41, 14.18], [-9.4, 0.66, 14.18], [-7.72, 2.55, 15.52], [-6.8, 5.3, 15.52], [-9.4, 4.44, 16.87], [-5.11, 1.68, 16.87], [-8.44, 2.91, 17.25], [-6.07, 0.15, 17.25], [-7.6, 1.12, 18.07], [-6.91, 3.88, 18.07], [-9.34, 2.81, 19.15], [-5.2, 0.05, 19.22], [-8.45, 1.01, 19.93], [-6.01, 3.79, 20.07], [-7.59, 4.98, 20.36], [-7.01, 2.24, 20.4], [-5.5, 4.17, 21.82], [-9.4, 1.33, 21.6], [-7.23, 0.44, 23.28], [-7.69, 3.06, 23.1], [-6.33, 4.26, 23.65], [-8.79, 1.53, 23.32], [-5.27, 2.66, 24.1], [-9.52, 5.49, 24.44], [-4.7, 5.14, 6.72], [-0.15, 2.39, 6.72], [-3.76, 3.65, 7.53], [-1.08, 0.89, 7.53], [-2.57, 2.12, 7.53], [-2.28, 4.88, 7.53], [-0.5, 0.99, 9.32], [-4.35, 3.74, 9.32], [-2.14, 2.86, 10.66], [-2.7, 0.11, 10.66], [-1.19, 1.34, 11.05], [-3.64, 4.09, 11.05], [-0.35, 5.05, 11.87], [-4.49, 2.29, 11.87], [-2.07, 1.22, 12.97], [-2.77, 3.98, 12.97], [-1.23, 4.94, 13.79], [-3.61, 2.19, 13.79], [-0.27, 3.41, 14.18], [-4.56, 0.66, 14.18], [-2.88, 2.55, 15.52], [-1.96, 5.3, 15.52], [-4.56, 4.44, 16.87], [-0.27, 1.68, 16.87], [-3.61, 2.91, 17.25], [-1.23, 0.15, 17.25], [-2.77, 1.12, 18.07], [-2.07, 3.88, 18.07], [-4.5, 2.79, 19.24], [-0.34, 0.03, 19.18], [-3.64, 1.03, 20.06], [-1.17, 3.78, 20.1], [-2.69, 4.98, 20.36], [-2.13, 2.23, 20.38], [-0.62, 4.11, 21.86], [-4.15, 1.26, 21.88], [-2.22, 0.23, 24.18], [-2.58, 3.03, 23.55], [-0.98, 4.18, 23.84], [-3.77, 1.6, 23.75], [-0.09, 2.47, 24.25], [-4.86, 5.42, 24.47], [-14.38, 5.14, 6.72], [-9.82, 2.39, 6.72], [-13.44, 3.65, 7.53], [-10.76, 0.89, 7.53], [-12.24, 2.12, 7.53], [-11.96, 4.88, 7.53], [-10.17, 0.99, 9.32], [-14.02, 3.74, 9.32], [-11.81, 2.86, 10.66], [-12.37, 0.11, 10.66], [-10.87, 1.34, 11.05], [-13.32, 4.09, 11.05], [-10.02, 5.05, 11.87], [-14.17, 2.29, 11.87], [-11.75, 1.22, 12.97], [-12.44, 3.98, 12.97], [-10.91, 4.94, 13.79], [-13.28, 2.19, 13.79], [-9.95, 3.41, 14.18], [-14.24, 0.66, 14.18], [-12.55, 2.55, 15.52], [-11.63, 5.3, 15.52], [-14.24, 4.44, 16.87], [-9.95, 1.68, 16.87], [-13.28, 2.91, 17.25], [-10.91, 0.15, 17.25], [-12.44, 1.12, 18.07], [-11.75, 3.88, 18.07], [-14.16, 2.83, 19.17], [-10.04, 0.05, 19.14], [-13.32, 1.0, 19.9], [-10.87, 3.76, 19.93], [-12.36, 5.0, 20.4], [-11.82, 2.26, 20.38], [-10.06, 4.12, 21.65], [-14.11, 1.44, 21.58], [-11.66, 0.51, 23.18], [-12.3, 3.26, 23.26], [-10.76, 4.31, 23.35], [-13.29, 1.55, 23.23], [-9.94, 2.79, 24.24], [-14.01, 5.45, 23.95], [-7.27, 1.3, 44.43], [-3.81, 4.83, 44.5], [-9.02, 3.47, 43.74], [-9.21, 0.19, 43.52], [-5.62, 0.22, 43.37], [-3.72, 3.46, 43.31], [-7.38, 2.8, 43.44], [-5.66, 3.4, 43.43], [-7.47, 4.93, 42.13], [-3.51, 2.02, 42.19], [-3.52, 4.68, 41.9], [-7.5, 2.12, 41.8], [-5.52, 0.78, 40.88], [-5.69, 3.03, 40.6], [-9.31, 3.04, 40.66], [-7.38, 0.54, 40.67], [-3.73, 0.51, 40.65], [-9.19, 0.76, 40.4], [-3.88, 2.18, 39.42], [-7.17, 4.79, 39.3], [-7.14, 2.04, 39.24], [-3.87, 4.91, 39.17], [-9.18, 3.53, 38.13], [-9.27, 0.28, 37.91], [-5.64, 0.28, 37.92], [-3.75, 3.32, 37.91], [-7.38, 3.32, 37.92], [-5.55, 3.53, 37.7], [-7.49, 4.91, 36.66], [-3.56, 2.05, 36.56], [-3.56, 4.81, 36.55], [-7.49, 2.16, 36.45], [-5.55, 0.77, 35.41], [-5.64, 3.03, 35.18], [-9.27, 3.03, 35.2], [-7.38, 0.56, 35.19], [-3.75, 0.56, 35.19], [-9.18, 0.77, 34.98], [-3.86, 2.16, 33.93], [-7.18, 4.8, 33.83], [-7.19, 2.05, 33.83], [-3.87, 4.91, 33.73], [-9.18, 3.53, 32.68], [-9.27, 0.28, 32.46], [-5.64, 0.28, 32.48], [-3.75, 3.32, 32.47], [-7.38, 3.32, 32.47], [-5.55, 3.53, 32.25], [-7.51, 4.9, 31.18], [-3.53, 2.01, 31.21], [-3.57, 4.82, 31.05], [-7.51, 2.13, 30.99], [-5.56, 0.7, 29.84], [-5.75, 3.05, 29.61], [-9.26, 3.01, 29.8], [-7.4, 0.5, 29.64], [-3.72, 0.75, 29.9], [-9.21, 0.78, 29.47], [-3.9, 2.18, 28.67], [-7.38, 4.76, 28.33], [-7.29, 2.07, 28.28], [-3.42, 4.94, 27.17], [-9.35, 3.49, 26.91], [-9.34, 0.2, 26.8], [-5.41, 0.18, 26.55], [-3.62, 3.11, 27.12], [-7.34, 3.46, 27.11], [-5.43, 3.53, 27.14], [-7.14, 4.32, 25.52], [-3.58, 1.83, 25.86], [-0.01, 1.3, 44.43], [-11.06, 4.83, 44.5], [-1.76, 3.47, 43.74], [-1.95, 0.19, 43.52], [-12.88, 0.22, 43.37], [-10.98, 3.46, 43.31], [-0.12, 2.8, 43.44], [-12.91, 3.4, 43.43], [-0.22, 4.93, 42.13], [-10.77, 2.02, 42.19], [-10.78, 4.68, 41.9], [-0.24, 2.12, 41.8], [-12.78, 0.78, 40.88], [-12.95, 3.03, 40.6], [-2.05, 3.04, 40.66], [-0.13, 0.54, 40.67], [-10.99, 0.51, 40.65], [-1.94, 0.76, 40.4], [-11.13, 2.18, 39.42], [-14.43, 4.79, 39.3], [-14.4, 2.04, 39.24], [-11.12, 4.91, 39.17], [-1.92, 3.53, 38.13], [-2.01, 0.28, 37.91], [-12.9, 0.28, 37.92], [-11.01, 3.32, 37.91], [-0.12, 3.32, 37.92], [-12.81, 3.53, 37.7], [-0.24, 4.91, 36.66], [-10.81, 2.05, 36.56], [-10.81, 4.81, 36.55], [-0.24, 2.16, 36.45], [-12.81, 0.77, 35.41], [-12.9, 3.03, 35.18], [-2.01, 3.03, 35.2], [-0.12, 0.56, 35.19], [-11.01, 0.56, 35.19], [-1.92, 0.77, 34.98], [-11.12, 2.16, 33.93], [-14.44, 4.8, 33.83], [-14.44, 2.05, 33.83], [-11.12, 4.91, 33.73], [-1.92, 3.53, 32.68], [-2.01, 0.28, 32.46], [-12.9, 0.28, 32.48], [-11.01, 3.32, 32.47], [-0.12, 3.32, 32.47], [-12.81, 3.53, 32.25], [-0.25, 4.91, 31.22], [-10.78, 2.03, 31.16], [-10.79, 4.78, 31.07], [-0.22, 2.16, 30.98], [-12.79, 0.72, 30.06], [-12.87, 3.02, 29.83], [-1.96, 3.05, 29.77], [-0.1, 0.5, 29.69], [-11.01, 0.56, 29.72], [-1.91, 0.78, 29.49], [-11.14, 2.2, 28.63], [-14.39, 4.65, 28.45], [-14.13, 1.89, 28.27], [-11.2, 5.04, 28.12], [-1.83, 2.88, 27.51], [-1.81, 0.64, 26.43], [-12.87, 0.23, 26.86], [-11.09, 2.9, 27.0], [-0.08, 3.34, 27.2], [-12.73, 3.51, 26.59], [-0.74, 4.25, 25.8], [-11.13, 1.33, 26.14]], "largest_force_eV_per_A": 0.022}, "notes_on_the_results": {"warnings": ["BiAlO₃'s bare levels, and so the dipole, are those of its partly filled plane, and may be far from a real surface's. So may the line-up, where the crystals hardly bond.", "The comparison with measurements had no search of the whole zone, and took every spin–orbit shift from r²SCAN, so it doesn't test how the edges of BiAlO₃ are found here.", "Another pair of endings ties with the first, in this ranking or in the potential's alone, so its values could have come first."], "why_null": "Values of bare_ionisation_energy_eV, bare_electron_affinity_eV, work_of_separation_J_per_m2, interface_dipole_eV and other_endings that aren't known to be sound are left out."}, "run_times": ["structure search with the learned potential PET-MAD and D3 (266 atoms): 913 s on 16 vCPUs (Intel Xeon).", "r²SCAN+rVV10 potentials and edges of a bulk crystal in our DFT code, 2 runs (10 to 14 atoms): 5 to 9 s each on 16 vCPUs (AMD EPYC, Intel Xeon).", "HSE06 band edges of a bulk crystal in our DFT code, 2 runs (10 to 14 atoms): 10 s each on 16 vCPUs (AMD EPYC).", "r²SCAN+rVV10 relaxation of a slab in our DFT code, 7 runs (126 to 266 atoms): 150 to 1,658 s each on 16 vCPUs (Intel Xeon).", "r²SCAN+rVV10 single point of a slab in our DFT code, 7 runs (126 to 266 atoms): 78 to 392 s each on 16 vCPUs (Intel Xeon).", "HSE06 band edges of Ta₂O₅, at listed points and over the zone, in our DFT code (14 atoms): 20 s on 16 vCPUs (AMD EPYC).", "HSE06 band edges of BiAlO₃, at listed points and over the zone, in our DFT code (10 atoms): 27 s on 16 vCPUs (AMD EPYC).", "HSE06 band edges of BiAlO₃ over the zone, without and with spin–orbit coupling, each started from r²SCAN, in our DFT code (10 atoms): 549 s on 16 vCPUs (Intel Xeon)."]}